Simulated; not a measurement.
{"formula": "Ba3LaLuS6", "space_group": "R-3c", "property": "Bader charges", "method": {"name": "r²SCAN+rVV10, with Bader's analysis of the density", "program": "our DFT code", "known_error": "In our tests on over 100 crystals, our DFT code's and VASP's mean charges of an element differed by 0.01 e in the median, and by about 0.3 e at most, in perchlorates, where our DFT code's match a calculation with all the electrons."}, "notes": ["A Bader charge is not an oxidation state: in a salt it's usually smaller, and in an alloy it also counts how the atoms share the space.", "Our own script averages the atoms' charges, and gives any maximum of the density on a bond between two like atoms of a non-metal or metalloid to those atoms.", "The remaining notes are on the crystal's structure and ground state.", "The gap in r²SCAN+rVV10 is typically 20 to 30% too narrow, by our tests."], "values": {"mean_charges_e": {"Ba": 1.49, "La": 1.87, "Lu": 1.93, "S": -1.38}, "mean_basin_volumes_Å3": {"Ba": 26.8, "La": 22.4, "Lu": 13.3, "S": 31.7}}, "structure": {"cell": {"a": 12.167, "c": 14.348}, "sites": [["Ba", "18e", 0.3753, 0, 0.25], ["La", "6a", 0, 0, 0.25], ["Lu", "6b", 0, 0, 0], ["S", "36f", 0.0243, 0.185, 0.3874]], "relaxed_in": "r²SCAN+rVV10", "starting_structure": "a guess, made by putting other elements into another crystal's structure, and relaxing or resizing it with learned potentials"}, "ground_state": {"method": "r²SCAN+rVV10", "program": "our DFT code", "energy_above_hull_meV_per_atom": 0, "magnetic_order": "none"}, "run_times": {"this_property": ["Our DFT code, r²SCAN+rVV10 single point with Bader charges (22 atoms, 80 k-points): 10 s on 16 vCPUs (AMD EPYC)."]}}